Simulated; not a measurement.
{"formula": "CrNp8S17", "space_group": "C2/m", "property": "a calculation that gave no result", "of": {"calculation": "relaxation and ground state"}, "method": {"name": "r²SCAN", "program": "dft"}, "structure": {"left_out_as_possibly_compressed": true, "relaxed_in": null, "starting_structure": "a guess, made by putting other elements into another crystal's structure, and relaxing or resizing it with learned potentials"}, "notes_on_the_results": {"notes": ["It was stopped before it finished."]}, "run_times": {"relaxation_and_ground_state": ["The learned potential PET-OMat, first guess at the structure, which DFT may not use (26 atoms): 8 s on 4 vCPUs (Intel Xeon).", "r²SCAN single point, 76 runs (spin-polarised): from 70 s (26 atoms, 72 k-points, light settings) to 76 min (52 atoms, 36 k-points) on 16 vCPUs, summing to 22 h.", "r²SCAN single point, 6 runs (spin-polarised): from 18 min (26 atoms, 180 k-points) to 78 min (52 atoms, 72 k-points) on 32 vCPUs (Intel Xeon), summing to 3.4 h.", "r²SCAN relaxation, 5 runs (26 atoms, spin-polarised): from 8.8 min (75 k-points, 7 steps) to 54 min (36 k-points, 8 steps) on 16 vCPUs, summing to 2.3 h.", "r²SCAN relaxation, 8 runs (spin-polarised): from 15 min (26 atoms, 72 k-points, 2 steps) to 3.8 h (26 atoms, 180 k-points, 14 steps) on 32 vCPUs (Intel Xeon), summing to 11 h.", "r²SCAN single point, with its SCF unconverged, 3 runs (26 atoms, 72 k-points, spin-polarised, light settings): 5.3 to 12 min each on 16 vCPUs (Intel Xeon), summing to 24 min.", "r²SCAN relaxation, with its SCF unconverged, 7 runs (spin-polarised): from 3.2 min (52 atoms, 24 k-points) to 35 min (26 atoms, 180 k-points, 1 step) on 16 vCPUs, summing to 86 min.", "r²SCAN single point with band energies, with its SCF unconverged, 5 runs (26 atoms, 180 k-points, spin-polarised): from 10 min to 22 min (both of those: bands at 152 k-points) on 16 vCPUs (Intel Xeon), summing to 75 min.", "r²SCAN single point with band energies, 2 runs (26 atoms, 180 k-points, bands at 152 k-points, spin-polarised): 22 to 28 min each on 32 vCPUs (Intel Xeon).", "r²SCAN single point with band energies (26 atoms, 180 k-points, bands at 152 k-points, spin-polarised): 13 min on 16 vCPUs (Intel Xeon).", "Together these used 928 vCPU-hours."]}}